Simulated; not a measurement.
{"material": "Amm2 BaTiO₃(010) on R-3m KDyS₂(10-14)", "family": "junctions of semiconductors and insulators", "design": {"substrate": "KDyS2", "film": "BaTiO3 Amm2", "fit": 1}, "method": "One abrupt interface between two stoichiometric slabs in vacuum, at 0 K, with the film strained to the substrate. Indices are on the axes of each space group's standard setting. Each crystal was relaxed beforehand in r²SCAN+rVV10 in VASP. The learned potential PET-MAD ranked its faces and endings, and with D3 chose the arrangement, and but for magnetic metals and some other magnets set the film's thinning and inner displacements and each slab's far face, which DFT holds as they are. r²SCAN+rVV10 in our DFT code (PAW, 480 eV, dipole correction) relaxed up to 6 Å on each side of the interface, and the same atoms of each slab alone, for up to three pairs of endings. The values are those of the pair with the highest work of separation less the cost of its two cuts, which is the potential's less what the bare slabs gain in DFT. Band edges are those of the unstrained bulk crystals in HSE06, plus any spin–orbit shift from r²SCAN in VASP, lined up by the atoms' potentials in each slab's middle, and followed to the interface along any field there.", "check_against_measurements": {"summary": "The valence offsets were compared with published measurements on 103 pairs, whatever face was measured, and the conduction offsets on 40, many of them derived from measured gaps. They were 0.91 and 0.93 eV off (root mean square). Half of the valence offsets were within 0.38 eV, but 19 missed by over 1 eV, and the worst by 3.9 eV. Sorted afterwards, those with a face that is said to be made neutral by a partly filled plane, or with a warning of a field, did no better than predicting no change, and those with a gap of over 6 eV were about 1.2 eV off. The work and the dipole are unchecked. About a fifth of the library was added after this comparison: most of its magnets, ordered alloys and semimetals, every crystal of over 24 atoms, and those with Pr, Nd or a noble gas.", "properties": {"valence offset": {"bar": "missed, with a mean error in a change of 0.92 eV, against a bar of 0.35 and 1.76 for predicting no change", "least_change_taken_as_resolved": "0.95 eV"}, "conduction offset": {"bar": "missed, with a mean error in a change of 0.70 eV, against a bar of 0.35 and 1.42 for predicting no change", "least_change_taken_as_resolved": "0.95 eV"}}}, "known_limit": "Where our DFT code holds a lanthanide's 4f shell in the core, it uses pslibrary's PAW files with an added f projector. That projector was set by agreement with VASP, so a repeat in VASP isn't wholly independent.", "warnings": ["The 4f electrons of Dy are held in the core, as for a trivalent atom, by pslibrary's PAW files with an added f projector that was set by agreement with VASP.", "Nothing tests how far the two crystals would react in time, or whether this interface could be grown. Other faces, endings or oxygen contents can give very different values."], "caution": "Some of these results are doubtful; see the notes after them.", "substrate": {"formula": "KDyS2", "space_group": "R-3m", "lattice_lengths_A": [4.018, 4.018, 21.822], "face": "(10-14)", "cells_in_the_ending": 1, "outer_planes_before_relaxing": "KDyS, S at 0.4 Å, KDyS at 3.1 Å", "on_the_relaxed_bare_face": "each element's outermost atom lies at a depth of 0.0 Å for K, 0.0 Å for S and 0.4 Å for Dy", "hse06_gap_eV": 3.16, "r2scan_rvv10_gap_without_spin_orbit_coupling_eV": 2.63, "spin_orbit_coupling_included": true, "bare_ionisation_energy_eV": 5.37, "bare_electron_affinity_eV": 2.21}, "film": {"formula": "BaTiO3", "space_group": "Amm2", "lattice_lengths_A": [3.972, 5.668, 5.683], "face": "(010)", "cells_in_the_ending": 1, "outer_planes_before_relaxing": "O, BaTiO at 1.4 Å, O₂ at 2.8 Å (the cut goes through a plane of O₂, and leaves it partly filled, with O)", "on_the_relaxed_bare_face": "each element's outermost atom lies at a depth of 0.0 Å for O, 1.0 Å for Ba and 1.2 Å for Ti", "note": "The lattice lengths are the unstrained crystal's, and the bare levels the strained film's.", "hse06_gap_eV": 3.52, "r2scan_rvv10_gap_without_spin_orbit_coupling_eV": 2.44, "spin_orbit_coupling_included": true, "bare_ionisation_energy_eV": 6.91, "bare_electron_affinity_eV": 3.39}, "fit": "3 cells of BaTiO₃(010) on 2 of KDyS₂(10-14), with [100] along [1-210], in 69.3 Å² and 161 atoms; the film is strained by +1.2% and +1.2% in the plane and +0.1% along its normal", "values": {"valence_offset_eV": -2.21, "conduction_offset_eV": -1.85, "work_of_separation_J_per_m2": 0.97, "shortest_distance_across_A": 2.2, "interface_dipole_eV": -0.67, "alignment": "staggered (type II), with the lower conduction edge in BaTiO₃ and the higher valence edge in KDyS₂"}, "standard_errors": {}, "definitions": {"valence_offset_eV": "The film's valence edge less the substrate's.", "conduction_offset_eV": "The film's conduction edge less the substrate's.", "work_of_separation_J_per_m2": "The energy to part the interface into two relaxed slabs, with the film still strained.", "shortest_distance_across_A": "The shortest distance between an atom of the substrate and one of the film.", "interface_dipole_eV": "How far joining raises the film's levels against the substrate's, from where a common vacuum level puts them."}, "search": ["the learned potential PET-MAD, with D3's dispersion, relaxed 32 placings, and has a work of separation of 1.03 J/m² for this one", "KDyS₂ ends, before relaxing and in one cell of its face, in KDyS, S at 0.4 Å, KDyS at 3.1 Å", "BaTiO₃ ends, before relaxing and in one cell of its face, in O, BaTiO at 1.4 Å, O₂ at 2.8 Å (the cut goes through a plane of O₂, and leaves it partly filled, with O)", "the potential has no spin, and was given Y in place of Dy"], "other_endings": [], "bonding": "shortest distance across 2.20 Å (O–Dy, the film's atom first); contacts within 1.17 times their covalent radii and 0.7 Å of both atoms' shortest: O–Dy 2.9 per nm² at 2.20–2.28 Å, O–K 1.4 per nm² at 2.53 Å, Ba–S 4.3 per nm² at 3.12–3.40 Å", "structure": {"cell_A": [[4.018, 0.0, 0.0], [0.0, 17.256, 0.0], [0.0, 0.0, 53.76]], "symbols": "S K Dy S S K Dy S S K Dy S S K Dy S S K Dy S S K Dy S S K Dy S S K Dy S S K Dy S S K Dy S S K Dy S S K Dy S S K Dy S S K Dy S O Ba Ti O O O Ba Ti O O O Ba Ti O O O Ba Ti O O O Ba Ti O O O Ba Ti O O O Ba Ti O O O Ba Ti O O O Ba Ti O O O Ba Ti O O O Ba Ti O O O Ba Ti O O O Ba Ti O O O Ba Ti O O O Ba Ti O O O Ba Ti O O O Ba Ti O O O Ba Ti O O O Ba Ti O O O Ba Ti O O O Ba Ti O O", "substrate_atoms": 56, "positions_from_the_learned_potential_A": [[2.01, 8.45, 7.12], [0.01, 5.97, 7.13], [4.02, 1.56, 7.51], [2.01, 3.48, 7.48], [0.0, 1.69, 10.15], [2.01, 7.85, 10.23], [2.01, 3.6, 10.23], [4.02, 5.45, 10.4], [2.01, 3.58, 13.0], [0.0, 1.14, 13.18], [0.0, 5.46, 13.18], [2.01, 7.33, 13.36], [0.0, 5.45, 15.94], [2.01, 3.01, 16.12], [2.01, 7.33, 16.12], [0.0, 0.57, 16.3], [2.01, 7.33, 18.87], [0.0, 4.88, 19.05], [0.0, 0.57, 19.05], [2.01, 2.44, 19.23], [4.02, 0.58, 21.8], [2.01, 6.76, 22.04], [2.01, 2.49, 22.03], [4.02, 4.36, 22.17], [2.0, 2.51, 24.73], [0.01, 17.16, 24.88], [4.01, 4.44, 25.02], [2.0, 6.34, 25.33], [2.01, 17.08, 7.12], [0.01, 14.6, 7.13], [4.02, 10.19, 7.51], [2.01, 12.11, 7.48], [0.0, 10.31, 10.15], [2.01, 16.48, 10.23], [2.01, 12.23, 10.23], [4.02, 14.08, 10.4], [2.01, 12.21, 13.0], [0.0, 9.77, 13.18], [-0.0, 14.08, 13.18], [2.01, 15.96, 13.36], [-0.0, 14.08, 15.94], [2.01, 11.64, 16.12], [2.01, 15.96, 16.12], [-0.0, 9.2, 16.3], [2.01, 15.95, 18.87], [-0.0, 13.51, 19.05], [-0.0, 9.2, 19.05], [2.01, 11.07, 19.23], [0.0, 9.17, 21.76], [2.02, 15.35, 22.1], [2.01, 11.08, 21.99], [0.0, 12.93, 22.18], [2.02, 10.91, 24.68], [0.0, 8.63, 24.75], [0.01, 12.76, 25.01], [2.02, 14.61, 25.3], [0.03, 6.53, 46.64], [2.04, 7.96, 45.6], [0.01, 5.32, 45.4], [2.04, 4.93, 45.47], [0.01, 6.44, 43.98], [0.02, 3.48, 44.14], [2.04, 5.09, 42.62], [0.1, 2.32, 42.69], [1.99, 7.91, 42.68], [0.02, 3.55, 41.27], [0.02, 6.42, 41.22], [2.03, 8.0, 39.83], [0.02, 5.22, 39.83], [2.03, 5.03, 39.83], [0.02, 6.42, 38.43], [0.02, 3.55, 38.39], [2.03, 5.12, 36.99], [0.02, 2.34, 36.99], [2.03, 7.91, 36.99], [0.02, 3.55, 35.59], [0.02, 6.42, 35.55], [2.03, 8.0, 34.16], [0.02, 5.22, 34.16], [2.03, 5.03, 34.15], [0.03, 6.45, 32.73], [0.01, 3.58, 32.71], [2.06, 5.09, 31.39], [0.15, 2.25, 31.38], [2.08, 7.91, 31.25], [4.01, 3.54, 29.95], [4.02, 6.55, 29.72], [2.02, 7.81, 28.5], [0.13, 4.87, 28.7], [1.97, 5.05, 28.68], [4.0, 3.96, 27.14], [0.03, 0.78, 46.64], [2.04, 2.21, 45.6], [0.01, 16.82, 45.4], [2.04, 16.44, 45.47], [0.01, 0.68, 43.98], [0.02, 14.98, 44.14], [2.04, 16.59, 42.62], [0.1, 13.82, 42.69], [1.99, 2.16, 42.68], [0.02, 15.05, 41.27], [0.02, 0.67, 41.22], [2.03, 2.25, 39.83], [0.02, 16.72, 39.83], [2.03, 16.54, 39.83], [0.02, 0.67, 38.43], [0.02, 15.05, 38.39], [2.03, 16.63, 36.99], [0.02, 13.85, 36.99], [2.03, 2.16, 36.99], [0.02, 15.05, 35.59], [0.02, 0.67, 35.55], [2.03, 2.25, 34.16], [0.02, 16.72, 34.16], [2.03, 16.54, 34.15], [0.01, 0.72, 32.79], [0.0, 15.09, 32.67], [2.05, 16.6, 31.37], [0.09, 13.83, 31.3], [1.96, 2.17, 31.37], [4.0, 14.98, 29.85], [4.01, 0.73, 30.04], [2.05, 2.22, 27.92], [0.06, 16.8, 28.68], [1.98, 16.48, 28.65], [4.02, 0.6, 27.31], [0.03, 12.28, 46.64], [2.04, 13.71, 45.6], [0.01, 11.07, 45.4], [2.04, 10.68, 45.47], [0.01, 12.19, 43.98], [0.02, 9.23, 44.14], [2.04, 10.84, 42.62], [0.1, 8.07, 42.69], [1.99, 13.66, 42.68], [0.02, 9.3, 41.27], [0.02, 12.17, 41.22], [2.03, 13.75, 39.83], [0.02, 10.97, 39.83], [2.03, 10.79, 39.83], [0.02, 12.18, 38.43], [0.02, 9.3, 38.39], [2.03, 10.87, 36.99], [0.02, 8.09, 36.99], [2.03, 13.66, 36.99], [0.02, 9.3, 35.59], [0.02, 12.17, 35.55], [2.03, 13.75, 34.16], [0.02, 10.97, 34.16], [2.03, 10.79, 34.15], [0.0, 12.19, 32.77], [0.03, 9.31, 32.61], [2.0, 10.85, 31.34], [3.97, 8.06, 31.23], [1.96, 13.65, 31.31], [0.05, 9.26, 29.76], [4.0, 12.18, 29.93], [2.01, 13.77, 28.35], [3.93, 11.03, 28.56], [2.09, 10.67, 28.47], [0.03, 12.24, 27.21]], "relaxed_positions_A": [[2.01, 8.45, 7.12], [0.01, 5.97, 7.13], [4.02, 1.56, 7.51], [2.01, 3.48, 7.48], [0.0, 1.69, 10.15], [2.01, 7.85, 10.23], [2.01, 3.6, 10.23], [4.02, 5.45, 10.4], [2.01, 3.58, 13.0], [0.0, 1.14, 13.18], [0.0, 5.46, 13.18], [2.01, 7.33, 13.36], [0.0, 5.45, 15.94], [2.01, 3.01, 16.12], [2.01, 7.33, 16.12], [0.0, 0.57, 16.3], [2.01, 7.33, 18.87], [0.0, 4.88, 19.05], [0.0, 0.57, 19.05], [2.01, 2.44, 19.23], [4.02, 0.59, 21.81], [2.01, 6.76, 22.0], [2.01, 2.48, 22.0], [4.02, 4.36, 22.18], [2.0, 2.53, 24.73], [0.0, 17.16, 24.86], [4.01, 4.43, 24.99], [2.0, 6.32, 25.4], [2.01, 17.08, 7.12], [0.01, 14.6, 7.13], [4.02, 10.19, 7.51], [2.01, 12.11, 7.48], [0.0, 10.31, 10.15], [2.01, 16.48, 10.23], [2.01, 12.23, 10.23], [4.02, 14.08, 10.4], [2.01, 12.21, 13.0], [0.0, 9.77, 13.18], [0.0, 14.08, 13.18], [2.01, 15.96, 13.36], [0.0, 14.08, 15.94], [2.01, 11.64, 16.12], [2.01, 15.96, 16.12], [0.0, 9.2, 16.3], [2.01, 15.95, 18.87], [0.0, 13.51, 19.05], [0.0, 9.2, 19.05], [2.01, 11.07, 19.23], [0.0, 9.18, 21.77], [2.01, 15.36, 22.06], [2.01, 11.06, 21.98], [0.0, 12.91, 22.21], [2.02, 10.89, 24.72], [-0.0, 8.6, 24.72], [0.01, 12.75, 24.99], [2.02, 14.6, 25.32], [0.03, 6.51, 46.6], [2.04, 7.95, 45.56], [0.01, 5.3, 45.36], [2.04, 4.92, 45.43], [0.01, 6.42, 43.94], [0.02, 3.46, 44.1], [2.04, 5.07, 42.58], [0.1, 2.3, 42.65], [1.99, 7.89, 42.64], [0.02, 3.53, 41.23], [0.02, 6.41, 41.19], [2.03, 7.98, 39.79], [0.02, 5.2, 39.79], [2.03, 5.02, 39.79], [0.02, 6.41, 38.4], [0.02, 3.53, 38.35], [2.03, 5.11, 36.96], [0.02, 2.33, 36.96], [2.03, 7.89, 36.96], [0.02, 3.53, 35.56], [0.02, 6.41, 35.52], [2.03, 7.98, 34.12], [0.02, 5.2, 34.12], [2.03, 5.02, 34.12], [0.03, 6.43, 32.72], [0.0, 3.57, 32.7], [2.06, 5.09, 31.36], [0.15, 2.25, 31.34], [2.08, 7.91, 31.23], [4.02, 3.56, 29.93], [4.02, 6.58, 29.71], [2.02, 7.84, 28.44], [0.13, 4.88, 28.67], [1.97, 5.07, 28.67], [4.0, 3.95, 27.13], [0.03, 0.76, 46.6], [2.04, 2.19, 45.56], [0.01, 16.81, 45.36], [2.04, 16.42, 45.43], [0.01, 0.67, 43.94], [0.02, 14.96, 44.1], [2.04, 16.58, 42.58], [0.1, 13.81, 42.65], [1.99, 2.14, 42.64], [0.02, 15.04, 41.23], [0.02, 0.65, 41.19], [2.03, 2.23, 39.79], [0.02, 16.71, 39.79], [2.03, 16.52, 39.79], [0.02, 0.66, 38.4], [0.02, 15.03, 38.35], [2.03, 16.61, 36.96], [0.02, 13.83, 36.96], [2.03, 2.14, 36.96], [0.02, 15.04, 35.56], [0.02, 0.65, 35.52], [2.03, 2.23, 34.12], [0.02, 16.71, 34.12], [2.03, 16.52, 34.12], [0.01, 0.71, 32.76], [0.0, 15.09, 32.66], [2.05, 16.59, 31.33], [0.09, 13.82, 31.27], [1.96, 2.17, 31.35], [4.0, 14.98, 29.84], [4.01, 0.73, 30.02], [2.05, 2.23, 27.87], [0.06, 16.8, 28.65], [1.98, 16.48, 28.65], [4.02, 0.61, 27.29], [0.03, 12.27, 46.6], [2.04, 13.7, 45.56], [0.01, 11.05, 45.36], [2.04, 10.67, 45.43], [0.01, 12.17, 43.94], [0.02, 9.21, 44.1], [2.04, 10.82, 42.58], [0.1, 8.06, 42.65], [1.99, 13.65, 42.64], [0.02, 9.28, 41.23], [0.02, 12.16, 41.19], [2.03, 13.73, 39.79], [0.02, 10.95, 39.79], [2.03, 10.77, 39.79], [0.02, 12.16, 38.4], [0.02, 9.28, 38.35], [2.03, 10.86, 36.96], [0.02, 8.08, 36.96], [2.03, 13.65, 36.96], [0.02, 9.28, 35.56], [0.02, 12.16, 35.52], [2.03, 13.73, 34.12], [0.02, 10.95, 34.12], [2.03, 10.77, 34.12], [0.0, 12.19, 32.75], [0.03, 9.31, 32.6], [2.0, 10.83, 31.31], [3.97, 8.05, 31.19], [1.96, 13.65, 31.3], [0.05, 9.27, 29.75], [4.0, 12.19, 29.93], [2.01, 13.76, 28.32], [3.94, 11.05, 28.55], [2.08, 10.7, 28.49], [0.03, 12.26, 27.21]], "largest_force_eV_per_A": 0.013}, "notes_on_the_results": {"warnings": ["In the slab of BaTiO₃, the elements' potentials have shifted from the bulk's by amounts that differ by 0.27 eV, and their mean places its edges.", "BaTiO₃'s bare levels, and so the dipole, are those of its partly filled plane, and may be far from a real surface's. So may the line-up, where the crystals hardly bond.", "The joined cell has rearranged, moving an atom of O in BaTiO₃ by 2.5 Å, and another search could end elsewhere."]}, "run_times": ["structure search with the learned potential PET-MAD and D3 (161 atoms): 400 s on 16 vCPUs (AMD EPYC).", "r²SCAN+rVV10 potentials and edges of a bulk crystal in our DFT code, 2 runs (4 to 5 atoms): 7 to 17 s each on 16 vCPUs (AMD EPYC, Intel Xeon).", "HSE06 band edges of a bulk crystal in our DFT code (4 atoms): 57 s on 16 vCPUs (AMD EPYC).", "HSE06 band edges of a bulk crystal in our DFT code (5 atoms): 19 s on 16 vCPUs (Intel Xeon).", "r²SCAN+rVV10 relaxation of a slab in our DFT code, 3 runs (56 to 161 atoms): 125 to 624 s each on 16 vCPUs (AMD EPYC, Intel Xeon).", "r²SCAN+rVV10 single point of a slab in our DFT code, 3 runs (56 to 161 atoms): 54 to 201 s each on 16 vCPUs (AMD EPYC, Intel Xeon)."]}